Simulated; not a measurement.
{"property": "nucleation of a metal on a surface: a small cluster, flat against heaped", "metal": "Cu", "atoms": 6, "substrate": "bare TiC(100)", "series": ["Cu clusters on bare TiC(100), by the number of atoms", "Clusters of 6 atoms on bare TiC(100), by the metal", "Clusters of 6 Cu atoms, by the substrate"], "slab": "The slab was cut from the bulk crystal, with 4 atomic layers. The lowest 2 are held at the bulk's places. Its cell has 104 atoms. ", "method": "Plane-wave PAW DFT, with a dipole correction, a 3×3 k-mesh and 0.15 eV of Gaussian smearing, from which the energies are extrapolated to none. r²SCAN+rVV10 (cutoff 450 eV) chose the structures. RPBE (420 eV) and PBEsol (420 eV) relaxed those again wherever they give a value, with no wider search. All are on r²SCAN+rVV10's lattice. In the DFT code each final energy had a search for lower electronic states with collinear spins, which doesn't try every magnetic order. There is no spin–orbit, zero-point or thermal term, and no vibrations were calculated. The free atom is in each method's lowest state, which needn't be the real atom's.", "search": "The learned potentials PET-MAD-S v1.6.0 and PET-OMat-S v1.0.0 (with D3) and a third one relaxed 490 random, grown and altered starts, and any that split or came within 4.3 Å of its periodic image was dropped. r²SCAN+rVV10 at 450 eV on a 2×2 k-mesh shifted off Γ began to relax 21 of their low structures, and went on with 5, of which 3 had the full settings. A potential also chose some of the relaxations' steps, but every structure here ends on DFT's own forces (at most 0.06 eV/Å, or 0.08 in the other relaxed methods).", "definitions": "A cluster is heaped if an atom sits on top of others, or stands over 1.2 Å above one and clearly further from the slab, so an upright one counts. Any other is called flat, and can be tilted, puckered or even three-dimensional. Either may be a saddle. One under which a bond of the slab has parted counts apart, as reacted. Reactions, alloying and defects weren't searched for. But for their difference, the energies are of the lower of flat and heaped, and a positive binding is a gain.", "known_errors": "This method missed our own marks against measurements. In r²SCAN+rVV10, dimers' binding on metals had a median error of 47% (0.09 eV; always guessing the measured median gives 34%), too strong in 6 of 14, with the right sign in 10 of 11 changes over 0.1 eV. Lone atoms' binding, nearly all on metals, had a median error of 26% (0.53 eV; always guessing the measured median gives 15%), too strong in 21 of 26, with the right sign in 48 of 62 changes over 0.1 eV. Whether the flat cluster of six is the lower gave the observed wetting in 50 of 59 pairs, and wrongly said 'wets' in 9 and 'does not wet' in 0, while guessing that metals alone are wetted gets 50. No nitride, silica or passivated face was among these. A search of twice the effort from another seed, on 25 random pairs of this sort, ended over 0.1 eV lower for 8 of 129 structures and as much higher for 1 (by at most 1.2 eV, or 11% of that one's binding against free atoms). It found 6 forms that the first hadn't, and missed 3. With a denser mesh (and a metal one layer thicker) or a wider sheet, the binding per atom of 12 clusters of four against free atoms moved by at most 0.09 eV (2%). Heaped less flat moved by at most 0.11 eV (10% of its mean size), but for one case whose new search missed the lowest heap, by 2.0 eV.", "energies_eV": {"heaped less flat, for the whole cluster (positive if flat is lower)": {"r²SCAN+rVV10": 0.23, "RPBE": 0.0, "PBEsol": 0.28}, "binding per atom, against lone adatoms": {"r²SCAN+rVV10": 0.81, "RPBE": 0.67, "PBEsol": 0.82}, "binding of the last atom, against a lone adatom": {"r²SCAN+rVV10": 1.19, "RPBE": 0.82, "PBEsol": 1.22}, "energy per atom over the bulk metal": {"r²SCAN+rVV10": 0.71, "RPBE": 0.57, "PBEsol": 0.63}, "binding per atom, against free atoms": {"r²SCAN+rVV10": 3.42, "RPBE": 2.47, "PBEsol": 3.45}, "binding against two clusters, of 4 and 2 atoms": {"r²SCAN+rVV10": 1.12, "RPBE": 0.99, "PBEsol": 1.19}, "binding against two clusters, of 3 and 3 atoms": {"r²SCAN+rVV10": 1.24, "RPBE": 0.9, "PBEsol": 1.26}}, "agreement_on_the_sign": {"heaped less flat, for the whole cluster (positive if flat is lower)": "too close to tell, as a value is within 0.05 eV of zero", "binding per atom, against lone adatoms": "all 3 methods agree"}, "structures_in_r²SCAN+rVV10": {"surface_cell_ang": [[11.02, 0.0], [0.0, 11.02]], "flat": {"shape": "planar", "raised_atoms": 0, "distances_between_neighbours_ang": [2.33, 2.38, 2.38, 2.48, 2.48, 2.48, 2.48], "each_atom's_nearest_in_the_slab_ang": ["C 1.94", "C 1.94", "C 1.95", "C 1.95", "C 1.95", "C 1.95"], "heights_over_the_clean_slab's_highest_atom_but_H_ang": [1.87, 1.87, 1.85, 1.86, 1.86, 1.85], "largest_move_of_a_slab_atom_but_H_ang": 0.07, "bader_charge_e": 0.3, "atoms'_Hirshfeld_moments_muB": [0.0, 0.0, 0.0, 0.0, 0.0, 0.0], "moment_of_the_cell_muB": 0.0, "work_function_eV": 4.13, "binding_within_the_cluster_lifted_off_and_frozen_eV": 10.26, "binding_of_that_frozen_cluster_to_the_slab_eV": 10.28, "distance_to_its_periodic_image_ang": 5.6, "atoms_from_its_middle_ang": ["Cu -0.97 0.64 0.01", "Cu 0.98 -0.64 0.01", "Cu -2.37 -1.40 -0.01", "Cu -0.38 -2.71 0.00", "Cu 0.38 2.72 0.00", "Cu 2.37 1.41 -0.01"], "nearest_slab_atoms_ang": ["C 1.31 -0.87 -1.88", "C -1.31 0.87 -1.88", "C -3.02 -1.70 -1.82", "C 3.02 1.71 -1.82", "C 0.41 3.43 -1.82", "C -0.41 -3.43 -1.81", "Ti -0.85 -1.27 -2.00", "Ti 0.85 1.27 -2.00", "Ti -3.43 0.45 -1.97", "Ti 3.43 -0.45 -1.97", "Ti -1.74 2.99 -1.97", "Ti 1.74 -2.99 -1.97", "Ti -2.57 -3.85 -1.96", "Ti 2.57 3.85 -1.96"]}, "heaped": {"shape": "three-dimensional", "raised_atoms": 1, "distances_between_neighbours_ang": [2.35, 2.37, 2.38, 2.38, 2.4, 2.41, 2.43, 2.62, 2.67], "each_atom's_nearest_in_the_slab_ang": ["C 1.93", "C 1.92", "C 1.92", "C 1.91", "C 1.96", "Ti 3.62"], "heights_over_the_clean_slab's_highest_atom_but_H_ang": [1.88, 1.86, 1.85, 1.86, 1.88, 3.44], "largest_move_of_a_slab_atom_but_H_ang": 0.08, "bader_charge_e": 0.31, "atoms'_Hirshfeld_moments_muB": [0.0, 0.0, 0.0, 0.0, 0.0, 0.0], "moment_of_the_cell_muB": 0.0, "work_function_eV": 3.96, "binding_within_the_cluster_lifted_off_and_frozen_eV": 10.65, "binding_of_that_frozen_cluster_to_the_slab_eV": 9.66, "distance_to_its_periodic_image_ang": 6.9, "atoms_from_its_middle_ang": ["Cu -2.27 -0.81 -0.25", "Cu 1.25 0.02 -0.27", "Cu -0.28 -2.17 -0.28", "Cu -0.74 1.32 -0.27", "Cu 2.50 2.04 -0.25", "Cu -0.46 -0.40 1.32"], "nearest_slab_atoms_ang": ["C -1.13 1.57 -2.12", "C -0.26 -2.75 -2.11", "C 1.44 -0.20 -2.17", "C -2.85 -1.01 -2.08", "C 3.15 2.41 -2.06", "Ti 0.99 2.01 -2.25", "Ti -0.69 -0.59 -2.29", "Ti 3.58 0.24 -2.23", "Ti 1.89 -2.31 -2.24", "Ti -3.27 1.14 -2.23", "Ti -2.42 -3.16 -2.23", "Ti -1.55 3.69 -2.24", "Ti 2.71 4.53 -2.23", "Ti 0.16 -4.84 -2.24", "Ti -4.95 -1.44 -2.23", "C 0.58 4.10 -2.14"]}}, "lone_adatom": {"binding_against_the_free_atom_eV": {"r²SCAN+rVV10": 2.62, "RPBE": 1.8, "PBEsol": 2.63}, "in_r²SCAN+rVV10": {"each_atom's_nearest_in_the_slab_ang": ["C 1.82"], "heights_over_the_clean_slab's_highest_atom_but_H_ang": [1.84], "largest_move_of_a_slab_atom_but_H_ang": 0.04, "bader_charge_e": 0.19, "atoms'_Hirshfeld_moments_muB": [0.0], "moment_of_the_cell_muB": 0.0, "work_function_eV": 3.9}}, "free_atom's_unpaired_electrons": {"r²SCAN+rVV10": 1.0, "RPBE": 1.0, "PBEsol": 1.0}, "bulk_metal_cohesive_energy_eV": {"r²SCAN+rVV10": 4.14, "RPBE": 3.04, "PBEsol": 4.08}, "clean_slab_in_r²SCAN+rVV10": {"work_function_eV": 4.5}, "other_runs": "Those of the lone adatom, the clean slab and the other references are in this pair's record of two atoms, and each smaller cluster's in its own.", "run_times": ["relaxations with a learned potential, and not DFT, 5 runs (110 atoms): 1 to 25 s each on one shared H100.", "search for a cluster's structures on the learned potential PET-MAD-S v1.6.0 (110 atoms): 480 s on 8 vCPUs (AMD EPYC).", "search for a cluster's structures on the learned potential PET-OMat-S v1.0.0 (110 atoms): 344 s on 8 vCPUs (AMD EPYC).", "r²SCAN+rVV10 points of a first look at a cluster, in the DFT code, 9 runs (110 atoms): 83 to 134 s each on 8 vCPUs (AMD EPYC, Intel Xeon).", "r²SCAN+rVV10 points of a first look at a cluster (first steps chosen on PET-MAD-S v1.6.0, corrected to them), in the DFT code, 6 runs (110 atoms): 92 to 221 s each on 8 vCPUs (AMD EPYC, Intel Xeon).", "r²SCAN+rVV10 points of a first look at a cluster (first steps chosen on PET-OMat-S v1.0.0, corrected to them), in the DFT code, 6 runs (110 atoms): 106 to 260 s each on 8 vCPUs (AMD EPYC, Intel Xeon).", "r²SCAN+rVV10 points that relax a cluster, in the DFT code, 2 runs (110 atoms): 88 to 122 s each on 8 vCPUs (AMD EPYC, Intel Xeon).", "r²SCAN+rVV10 points that relax a cluster, with the search for lower states, in the DFT code, 2 runs (110 atoms): 553 to 647 s each on 32 vCPUs (AMD EPYC, Intel Xeon).", "r²SCAN+rVV10 points that relax a cluster, with the search for lower states (first steps chosen on PET-MAD-S v1.6.0, corrected to them), in the DFT code (110 atoms): 396 s on 32 vCPUs (Intel Xeon).", "RPBE points that relax a cluster, with the search for lower states, in the DFT code, 2 runs (110 atoms): 177 to 273 s each on 32 vCPUs (AMD EPYC, Intel Xeon).", "PBEsol points that relax a cluster, with the search for lower states, in the DFT code, 2 runs (110 atoms): 197 to 369 s each on 32 vCPUs (AMD EPYC, Intel Xeon).", "r²SCAN+rVV10 single points of a cluster lifted off its slab, with the search for lower states, in the DFT code, 2 runs (6 atoms): 178 to 273 s each on 8 vCPUs (AMD EPYC, Intel Xeon)."]}